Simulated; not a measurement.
{"title": "Ordered monolayers of R–PO(OH)₂ (R = ethyl) on bare GaN(10-10)", "method": "Plane-wave PAW DFT in VASP 6.6.1, at 0 K with no vibrations. rev-vdW-DF2 relaxed the structures, and r²SCAN+rVV10, optB88-vdW and BEEF-vdW are single points on those. The three vdW-DFs use VASP's recommended PAW datasets at 500 eV, and r²SCAN+rVV10 harder ones at 600 eV. The single points have real-space projectors, a dipole correction and on a metal a finer mesh of k-points than the relaxations. Smearing is Gaussian, of 0.15 eV on a metal and otherwise 0.03, and energies are extrapolated to none. At each density, rigid molecules with extended chains were packed from random starts, the learned potential PET-MAD-S with D3 relaxed and varied the best of those, and DFT relaxed the lowest few. The free molecule is the lowest of up to four conformers, with its chain extended. A second search on the potential began from the lowest arrangements of the heads and their protons that it had found with ethyl tails.", "known_errors": "This kind of calculation missed our marks against measured monolayers, each of which was compared at its measured density, or else at the one with the lowest energy per molecule. For 33 layers the change of work function was off by 0.5 to 0.6 eV (69 to 87%, by the functional), mostly too negative, which is about as poor as guessing one value. Only 8 of those were measured from a clean face, and there rev-vdW-DF2 was off by 0.4 eV (56%). The tilts of 22 were off by 23° (109%), mostly too large. The thicknesses of 13 were off by 18%, and the densities of 18 by 19%, both mostly too small. The energies are unchecked. A second, harder search of 55 random layers found a packing over 0.1 eV lower for 3 of them, by up to 0.3 eV (16%). It moved their changes of work function, which depend strongly on the packing, by about 0.14 eV (12%) on average, and by up to 1.6 eV. Finer k-points moved 16 layers' energies by at most 0.02 eV (0.3% on average). The layer is a perfect crystal with at most three molecules in its cell, on a flat face. So small a cell can space the heads unevenly, which overstates a layer's crowding. A real layer has disordered chains, domains and pinholes, and may rebuild the face, as thiolates do on Cu, Ag and Au by binding adatoms. The search started from the stated form of the head, with acidic protons free to move, so another form may be lower. No barrier to forming the layer, or to its falling apart, was calculated. The energies leave out the entropy that a gas loses on binding, and any solvent, so they don't by themselves say which density forms. ", "face": {"name": "bare GaN(10-10)", "made": "The slab was cut from the bulk crystal, with 4 bilayers and a bare, relaxed back. The lowest 2 are held. It keeps the lattice constants of r²SCAN+rVV10, and was relaxed again in each layer's own cell."}, "molecule": {"formula": "C₂H₇O₃P", "smiles": "OP(=O)(O)CC", "R": "ethyl"}, "equation": "R–PO(OH)₂ → RPO₃H* + H*", "notation": "* marks what is on the face, and a negative energy is downhill from the clean face and the gas. The H* is on one of the face's anions. A tilt is from the face's normal, and the thickness runs from the clean face's highest atom to each molecule's highest, both other than H, and is averaged over the cell's molecules. The change of work function is that of the vacuum level over the face, against that under the slab. It leaves out band bending.", "layers": [{"molecules_per_nm²": 4.06, "area_per_molecule_Å²": 24.7, "molecules_in_the_cell": 2, "k_points": "2×3", "energy_of_the_equation_per_molecule_eV": {"rev-vdW-DF2": -4.41, "r²SCAN+rVV10": -4.77, "optB88-vdW": -4.64, "BEEF-vdW": -4.03}, "energy_per_area_in_rev-vdW-DF2_eV_per_nm²": -17.9, "change_of_work_function_eV": {"rev-vdW-DF2": 0.41, "r²SCAN+rVV10": 0.53, "optB88-vdW": 0.44, "BEEF-vdW": 0.6}, "thickness_Å": 4.8, "each_molecule's_bonds_to_the_face_Å": ["O–Ga 1.86", "O–Ga 1.86, O–Ga 1.86"], "packings_relaxed_with_the_potential": 480, "DFT's_other_packings_above_it_eV_per_molecule": [0.01, 0.05, 0.08], "notes_on_the_results": {"doubts": ["Protons moved as it relaxed. In each cell the molecules have given 3 to the face, where by the equation they give 2. The values are of the relaxed structure."]}}, {"molecules_per_nm²": 3.04, "area_per_molecule_Å²": 32.9, "molecules_in_the_cell": 1, "k_points": "3×3", "energy_of_the_equation_per_molecule_eV": {"rev-vdW-DF2": -5.32, "r²SCAN+rVV10": -5.77, "optB88-vdW": -5.55, "BEEF-vdW": -4.96}, "energy_per_area_in_rev-vdW-DF2_eV_per_nm²": -16.2, "change_of_work_function_eV": {"rev-vdW-DF2": 0.32, "r²SCAN+rVV10": 0.45, "optB88-vdW": 0.35, "BEEF-vdW": 0.52}, "thickness_Å": 4.2, "each_molecule's_bonds_to_the_face_Å": ["O–Ga 1.85, O–Ga 1.85"], "packings_relaxed_with_the_potential": 215, "DFT's_other_packings_above_it_eV_per_molecule": [0.02, 0.06], "notes_on_the_results": {"doubts": ["Protons moved as it relaxed. In each cell the molecules have given 2 to the face, where by the equation they give 1. The values are of the relaxed structure."]}}, {"molecules_per_nm²": 2.43, "area_per_molecule_Å²": 41.1, "molecules_in_the_cell": 2, "k_points": "1×3", "energy_of_the_equation_per_molecule_eV": {"rev-vdW-DF2": -5.2, "r²SCAN+rVV10": -5.63, "optB88-vdW": -5.43, "BEEF-vdW": -4.87}, "energy_per_area_in_rev-vdW-DF2_eV_per_nm²": -12.7, "change_of_work_function_eV": {"rev-vdW-DF2": 0.45, "r²SCAN+rVV10": 0.57, "optB88-vdW": 0.47, "BEEF-vdW": 0.62}, "thickness_Å": 4.1, "each_molecule's_bonds_to_the_face_Å": ["O–Ga 1.86, O–Ga 1.86", "O–Ga 1.86, O–Ga 1.86"], "packings_relaxed_with_the_potential": 479, "DFT's_other_packings_above_it_eV_per_molecule": [0.02, 0.07], "notes_on_the_results": {"doubts": ["Protons moved as it relaxed. In each cell the molecules have given 4 to the face, where by the equation they give 2. The values are of the relaxed structure."]}}], "between_the_densities": {"molecules_per_nm²_with_the_lowest_energy_per_molecule": {"rev-vdW-DF2": 3.04, "r²SCAN+rVV10": 3.04, "optB88-vdW": 3.04, "BEEF-vdW": 3.04}, "one_density_is_within_0.05_eV_of_the_lowest_in_every_method": true, "energy_of_each_added_molecule_eV": {"from 2.43 to 3.04 per nm²": {"rev-vdW-DF2": -5.8, "r²SCAN+rVV10": -6.3, "optB88-vdW": -6.0, "BEEF-vdW": -5.4}, "from 3.04 to 4.06 per nm²": {"rev-vdW-DF2": -1.7, "r²SCAN+rVV10": -1.8, "optB88-vdW": -1.9, "BEEF-vdW": -1.2}}, "note": "An added molecule's energy is a small difference between two layers, which magnifies their errors several times."}, "structure_of_one_layer": {"molecules_per_nm²": 4.06, "cell_Å": [[-8.053, 1.516, 0.0], [-0.323, -6.063, 0.0], [0.0, 0.0, 36.0]], "atoms_Å": ["Ga -1.47 -0.62 1.25 held", "N -2.65 -5.10 1.00 held", "Ga -1.55 -3.80 1.80 held", "N -2.48 -2.09 1.88 held", "Ga -0.33 -6.04 3.78 held", "N -1.26 -4.34 3.73 held", "Ga -8.21 -1.52 4.62 held", "N -1.09 -1.32 4.65 held", "Ga -6.98 -3.78 6.51", "N -7.91 -2.07 6.49", "Ga -1.56 -3.79 7.41", "N -2.49 -2.06 7.46", "Ga -8.07 1.52 9.27", "N -1.27 -4.36 9.24", "Ga -0.16 -3.07 10.19", "N -3.90 -2.83 10.17", "Ga -7.06 -3.65 1.25 held", "N -7.91 -2.07 1.00 held", "Ga -6.81 -0.77 1.80 held", "N -7.74 0.94 1.88 held", "Ga -5.59 -3.01 3.78 held", "N -6.52 -1.31 3.73 held", "Ga -5.42 -0.00 4.62 held", "N -6.68 -4.35 4.65 held", "Ga -4.19 -2.26 6.51", "N -5.12 -0.55 6.50", "Ga -6.82 -0.76 7.43", "N -7.75 0.96 7.43", "Ga -5.60 -3.02 9.28", "N -6.52 -1.32 9.28", "Ga -5.42 -0.01 10.22", "N -1.07 -1.36 10.18", "Ga -4.27 -2.13 1.25 held", "N -5.12 -0.56 1.00 held", "Ga -4.02 0.75 1.80 held", "N -5.27 -3.61 1.88 held", "Ga -2.80 -1.50 3.78 held", "N -3.73 0.21 3.73 held", "Ga -2.95 -4.55 4.62 held", "N -3.88 -2.83 4.65 held", "Ga -1.40 -0.75 6.51", "N -2.66 -5.10 6.49", "Ga -4.34 -5.30 7.44", "N -5.28 -3.59 7.43", "Ga -2.80 -1.49 9.31", "N -3.71 0.22 9.32", "Ga -2.95 -4.51 10.23", "N -6.68 -4.38 10.13", "O -6.41 0.15 13.97", "P -5.07 0.31 13.12", "O -5.13 -0.73 11.91", "O -4.85 1.69 12.59", "C -3.82 -0.35 14.24", "C -4.16 -1.72 14.84", "H -1.11 -1.04 11.18", "H -3.68 0.41 15.03", "H -2.88 -0.39 13.65", "H -5.04 -1.65 15.49", "H -3.32 -2.08 15.45", "H -4.36 -2.47 14.06", "O -2.40 -4.65 12.00", "P -0.99 -4.73 12.66", "O -0.53 -6.18 12.68", "O 0.02 -3.79 11.90", "C -1.14 -4.02 14.31", "C 0.13 -4.20 15.14", "H -6.77 -4.09 11.12", "H -2.01 -4.50 14.79", "H -1.39 -2.96 14.17", "H 0.35 -5.26 15.33", "H 0.02 -3.69 16.11", "H 0.99 -3.75 14.62", "H -4.11 -2.57 11.15", "H -7.50 -5.41 13.53"]}, "run_times": ["rev-vdW-DF2 relaxation of a molecule in VASP, with the learned potential PET-MAD-S choosing the steps, 4 runs (13 atoms): 267 to 463 s each on 32 vCPUs (AMD EPYC, Intel Xeon).", "single points of a molecule in VASP, in rev-vdW-DF2, optB88-vdW, BEEF-vdW (13 atoms): 203 s on 32 vCPUs (Intel Xeon).", "single points of a molecule in VASP, in r²SCAN+rVV10 (13 atoms): 279 s on 32 vCPUs (AMD EPYC).", "search over packings with the learned potential PET-MAD-S and D3, 18 runs (74 to 106 atoms): 549 to 1,452 s each on 32 vCPUs (AMD EPYC, Intel Xeon).", "rev-vdW-DF2 relaxation in VASP, with the learned potential PET-MAD-S choosing the steps, 10 runs (74 to 106 atoms): 304 to 1,143 s each on 32 vCPUs (AMD EPYC, Intel Xeon).", "rev-vdW-DF2 relaxation in VASP, with the learned potential PET-MAD-S choosing the steps, 9 runs (32 to 48 atoms): 377 to 756 s each on 16 vCPUs (AMD EPYC, Intel Xeon).", "single points in VASP, in rev-vdW-DF2, optB88-vdW, BEEF-vdW, 3 runs (74 to 106 atoms): 552 to 1,974 s each on 32 vCPUs (AMD EPYC, Intel Xeon).", "single points in VASP, in r²SCAN+rVV10, 6 runs (32 to 106 atoms): 1,098 to 5,159 s each on 32 vCPUs (AMD EPYC, Intel Xeon).", "single points in VASP, in rev-vdW-DF2, with spin, 2 runs (74 to 106 atoms): 272 to 728 s each on 32 vCPUs (AMD EPYC).", "single points in VASP, in rev-vdW-DF2, optB88-vdW, BEEF-vdW, 3 runs (32 to 48 atoms): 539 to 1,157 s each on 16 vCPUs (AMD EPYC).", "search over packings with the learned potential PET-MAD-S and D3, 9 runs (45 atoms): 197 to 337 s each on 16 vCPUs (AMD EPYC, Intel Xeon).", "single points in VASP, in rev-vdW-DF2, with spin (45 atoms): 330 s on 16 vCPUs (AMD EPYC)."]}